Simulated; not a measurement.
{"formula": "Sc3Pt2Ga9", "space_group": "Immm", "property": "plasma frequency and Fermi velocity", "method": {"name": "r²SCAN", "program": "The DFT code and BoltzTraP2 26.3.1", "known_error": "In our tests on 28 metals, its plasma frequencies missed the measured ones by 13% in the median and were mostly too high, most of all in the magnets Fe and FeSn, at 1.7 and 2.6 times the measured."}, "notes": ["BoltzTraP2 interpolated the bands from 372 irreducible k-points. The sums over the Fermi surface are at 300 K, without spin–orbit coupling. The plasma frequency is Drude's, unscreened. All electrons are taken to have one mean free path λ, which isn't calculated. Correlations that make electrons heavier are left out."], "values": {"plasma_frequency_eV": 3.82, "rms_fermi_velocity_1e5_m_per_s": 5.48, "resistivity_times_mean_free_path_1e-16_ohm_m2": 19.9, "lowest_plasma_frequency_eV": 2.53, "highest_plasma_frequency_eV": 4.51, "resistivity_times_mean_free_path_along_best_axis_1e-16_ohm_m2": 14.1, "resistivity_times_mean_free_path_along_worst_axis_1e-16_ohm_m2": 39.4}, "structure": {"cell": {"a": 4.042, "b": 9.881, "c": 11.923}, "sites": [["Sc", "2a", 0, 0, 0], ["Sc", "4i", 0, 0, 0.3195], ["Pt", "4h", 0, 0.2137, 0.5], ["Ga", "2d", 0.5, 0, 0.5], ["Ga", "8l", 0, 0.2854, 0.1351], ["Ga", "8l", 0, 0.3777, 0.3373]], "relaxed_in": "r²SCAN", "starting_structure": "a guess, made by putting other elements into a known structure and scaling its cell"}, "ground_state": {"method": "r²SCAN", "program": "dft", "energy_above_hull_meV_per_atom": 57, "magnetic_order": "none"}, "notes_on_the_results": {"notes": ["The plasma frequency is 4.51 eV along a, 4.12 along b and 2.53 along c, with a root mean square of 3.82. On their own k-mesh, these sums have 0.32 states per eV and atom at the Fermi level.", "The resistivity times λ is 14.1 × 10⁻¹⁶ Ω m² along a, 18.5 along b and 39.4 along c, with a harmonic mean of 19.9."]}, "run_times": {"this_property": ["r²SCAN single point with band energies, 5 runs (14 atoms, 192 k-points): from 12 s (bands at 60 k-points) to 22 s (bands at 320 k-points) on 16 vCPUs (AMD EPYC), summing to 88 s.", "BoltzTraP2, band interpolation and Boltzmann transport, 3 runs (14 atoms): from 4 s (5 bands, 60 irreducible k-points) to 5 s (6 bands, 372 irreducible k-points) on 4 vCPUs (Intel Xeon), summing to 13 s.", "Together these used 24 vCPU-minutes."]}}